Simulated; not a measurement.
{"material": "P2₁/c XeF₄(10-2) on I4mm Pb₂ZrTiO₆(100) [perovskite (110)]", "family": "junctions of semiconductors and insulators", "design": {"substrate": "Pb2ZrTiO6", "film": "XeF4", "fit": 1}, "method": "One abrupt interface between two stoichiometric slabs in vacuum, at 0 K, with the film strained to the substrate. Indices are on the axes of each space group's standard setting. Each crystal was relaxed beforehand in r²SCAN+rVV10 in VASP. The learned potential PET-MAD ranked its faces and endings, and with D3 chose the arrangement, and but for magnetic metals and some other magnets set the film's thinning and inner displacements and each slab's far face, which DFT holds as they are. r²SCAN+rVV10 in our DFT code (PAW, 480 eV, dipole correction) relaxed up to 6 Å on each side of the interface, and the same atoms of each slab alone, for up to three pairs of endings. The values are those of the pair with the highest work of separation less the cost of its two cuts, which is the potential's less what the bare slabs gain in DFT. That pair's bare substrate is then looked up in a table, made once beforehand, of the slabs that this library's calculations relaxed for the same cut of that face. The lowest in the same cell and on the same k-mesh is taken, unless one on another mesh, or in a smaller cell that tiles this one, is clearly lower. Any with more paired anions is passed over. The table's slab is run as it stands, in this cell and on this k-mesh, and here it's 0.27 J/m² lower than the search's own. So the work of separation, the substrate's bare levels and the dipole are that slab's. The bare film is the search's own, and may not be its lowest. The field that carries the joined cell's band edges to the interface is still fitted with the search's own slab. Band edges are those of the unstrained bulk crystals in HSE06, plus any spin–orbit shift, lined up by the atoms' potentials in each slab's middle, and followed to the interface along any field there. The spin–orbit shifts of Pb₂ZrTiO₆ are HSE06's own, on that build. They're how far the whole zone's edges move, against the mean potential, when the coupling is turned on. The spin–orbit shifts of XeF₄ are from r²SCAN in VASP.", "check_against_measurements": {"summary": "The valence offsets were compared with published measurements on 103 pairs, whatever face was measured, and the conduction offsets on 40, many of them derived from measured gaps. They were 0.91 and 0.93 eV off (root mean square). Half of the valence offsets were within 0.38 eV, but 19 missed by over 1 eV, and the worst by 3.9 eV. Sorted afterwards, those with a face that is said to be made neutral by a partly filled plane, or with a warning of a field, did no better than predicting no change, and those with a gap of over 6 eV were about 1.2 eV off. The work and the dipole are unchecked. About a fifth of the library was added after this comparison: most of its magnets, ordered alloys and semimetals, every crystal of over 24 atoms, and those with Pr, Nd or a noble gas.", "properties": {"valence offset": {"bar": "missed, with a mean error in a change of 0.92 eV, against a bar of 0.35 and 1.76 for predicting no change", "least_change_taken_as_resolved": "0.95 eV"}, "conduction offset": {"bar": "missed, with a mean error in a change of 0.70 eV, against a bar of 0.35 and 1.42 for predicting no change", "least_change_taken_as_resolved": "0.95 eV"}}}, "known_limit": "Our DFT code often warns that a k-mesh, which is shifted off Γ, lacks the crystal's symmetry. For 107 bulk crystals with that warning, the HSE06 gaps were within 0.1 eV of VASP's. Its effect on the slabs is untested.", "warnings": ["Pb₂ZrTiO₆ is a small ordered cell, which stands for a crystal whose mixed atoms are usually disordered. Its gap and band edges may differ from a random one's by a few tenths of an eV.", "Nothing tests how far the two crystals would react in time, or whether this interface could be grown. Other faces, endings or oxygen contents can give very different values."], "caution": "Some of these results are doubtful; see the notes after them.", "substrate": {"formula": "Pb2ZrTiO6", "space_group": "I4mm", "lattice_lengths_A": [5.683, 5.683, 8.287], "face": "(100)", "cells_in_the_ending": 1, "outer_planes_before_relaxing": "O₂, Pb₂ZrTiO₂ at 1.5 Å, O₄ at 2.9 Å (the cut goes through a plane of O₄, and leaves it partly filled, with O₂)", "on_the_relaxed_bare_face": "each element's outermost atom lies at a depth of 0.0 Å for Pb, 0.5 Å for O, 1.9 Å for Zr and 2.3 Å for Ti", "hse06_gap_eV": 3.11, "r2scan_rvv10_gap_without_spin_orbit_coupling_eV": 2.58, "spin_orbit_coupling_included": true, "bare_ionisation_energy_eV": 5.48, "bare_electron_affinity_eV": 2.36}, "film": {"formula": "XeF4", "space_group": "P2_1/c", "lattice_lengths_A": [4.811, 5.646, 6.76], "face": "(10-2)", "cells_in_the_ending": 1, "outer_planes_before_relaxing": "F₂, F₂ at 1.4 Å, Xe₂ at 1.9 Å, F₂ at 2.3 Å", "on_the_relaxed_bare_face": "each element's outermost atom lies at a depth of 0.0 Å for F and 1.9 Å for Xe", "note": "The lattice lengths are the unstrained crystal's, and the bare levels the strained film's.", "hse06_gap_eV": 4.64, "r2scan_rvv10_gap_without_spin_orbit_coupling_eV": 3.49, "spin_orbit_coupling_included": true, "bare_ionisation_energy_eV": 9.92, "bare_electron_affinity_eV": 5.28}, "fit": "1 cell of XeF₄(10-2) on 1 of Pb₂ZrTiO₆(100), with [010] along [010], in 47.1 Å² and 130 atoms; the film is strained by +1.3% and +0.7% in the plane and −0.3% along its normal", "values": {"valence_offset_eV": -1.84, "conduction_offset_eV": -0.32, "work_of_separation_J_per_m2": 1.91, "shortest_distance_across_A": 1.97, "interface_dipole_eV": 2.6, "alignment": "staggered (type II), with the lower conduction edge in XeF₄ and the higher valence edge in Pb₂ZrTiO₆"}, "standard_errors": {}, "definitions": {"valence_offset_eV": "The film's valence edge less the substrate's.", "conduction_offset_eV": "The film's conduction edge less the substrate's.", "work_of_separation_J_per_m2": "The energy to part the interface into two relaxed slabs, with the film still strained.", "shortest_distance_across_A": "The shortest distance between an atom of the substrate and one of the film.", "interface_dipole_eV": "How far joining raises the film's levels against the substrate's, from where a common vacuum level puts them."}, "search": ["the learned potential PET-MAD, with D3's dispersion, relaxed 32 placings, and has a work of separation of 2.30 J/m² for this one, against its own bare slabs", "Pb₂ZrTiO₆ ends, before relaxing and in one cell of its face, in O₂, Pb₂ZrTiO₂ at 1.5 Å, O₄ at 2.9 Å (the cut goes through a plane of O₄, and leaves it partly filled, with O₂)", "XeF₄ ends, before relaxing and in one cell of its face, in F₂, F₂ at 1.4 Å, Xe₂ at 1.9 Å, F₂ at 2.3 Å", "Pb₂ZrTiO₆'s indices are on its ordered cell's axes, and its (100) is the (110) face of its parent perovskite"], "other_endings": [], "bonding": "shortest distance across 1.97 Å (Xe–O, the film's atom first); contacts within 1.17 times their covalent radii and 0.7 Å of both atoms' shortest: Xe–O 2.1 per nm² at 1.97 Å, F–Ti 2.1 per nm² at 1.98 Å, F–Pb 4.2 per nm² at 2.05–2.35 Å, F–Zr 4.2 per nm² at 2.07–2.36 Å", "structure": {"cell_A": [[5.683, 0.0, 0.0], [0.0, 8.287, 0.0], [0.0, 0.0, 53.76]], "symbols": "O O Pb Pb Zr Ti O O O O O O Pb Pb Zr Ti O O O O O O Pb Pb Zr Ti O O O O O O Pb Pb Zr Ti O O O O O O Pb Pb Zr Ti O O O O O O Pb Pb Zr Ti O O O O O O Pb Pb Zr Ti O O O O F F F F Xe Xe F F F F F F F F Xe Xe F F F F F F F F Xe Xe F F F F F F F F Xe Xe F F F F F F F F Xe Xe F F F F F F F F Xe Xe F F F F", "substrate_atoms": 70, "positions_from_the_learned_potential_A": [[1.81, 6.65, 6.63], [4.35, 2.4, 6.59], [2.78, 0.2, 7.59], [3.12, 4.22, 7.31], [0.25, 6.49, 7.76], [5.59, 2.33, 7.86], [5.48, 4.53, 7.72], [0.29, 0.46, 7.82], [4.58, 2.46, 9.35], [1.73, 2.71, 8.7], [1.28, 6.54, 9.4], [4.04, 6.8, 8.97], [5.59, 4.3, 10.65], [0.16, 0.11, 10.6], [2.81, 2.4, 10.46], [2.92, 6.5, 10.45], [2.65, 0.43, 10.42], [3.03, 4.66, 10.53], [1.46, 6.78, 11.9], [4.22, 6.78, 11.9], [4.3, 2.64, 11.99], [1.38, 2.64, 11.99], [2.84, 0.07, 13.37], [2.84, 4.21, 13.37], [5.68, 6.49, 13.37], [5.68, 2.36, 13.37], [0.0, 4.54, 13.37], [5.68, 0.53, 13.37], [4.3, 2.64, 14.75], [1.38, 2.64, 14.75], [1.46, 6.78, 14.83], [4.22, 6.78, 14.83], [5.68, 4.21, 16.21], [5.68, 0.07, 16.21], [2.84, 2.35, 16.21], [2.84, 6.51, 16.21], [2.84, 0.39, 16.21], [2.84, 4.67, 16.21], [1.46, 6.78, 17.59], [4.22, 6.78, 17.59], [4.3, 2.64, 17.67], [1.38, 2.64, 17.67], [2.84, 0.07, 19.05], [2.84, 4.21, 19.05], [5.68, 6.49, 19.05], [5.68, 2.36, 19.05], [0.0, 4.54, 19.05], [5.68, 0.53, 19.05], [4.3, 2.64, 20.43], [1.38, 2.64, 20.43], [1.42, 6.77, 20.53], [4.13, 6.75, 20.35], [5.53, 4.34, 21.74], [5.48, 0.14, 21.77], [2.79, 2.37, 21.96], [2.75, 6.52, 21.96], [3.02, 0.42, 21.77], [2.82, 4.67, 21.86], [1.56, 6.85, 23.36], [4.47, 6.61, 22.93], [4.51, 2.65, 23.17], [1.5, 2.21, 23.56], [2.76, 0.1, 25.53], [2.4, 4.46, 25.76], [5.56, 6.52, 24.6], [5.65, 2.25, 24.56], [0.59, 4.53, 24.66], [5.38, 0.43, 24.75], [1.17, 2.54, 26.26], [3.8, 6.0, 25.53], [3.77, 7.41, 47.17], [0.89, 3.23, 47.15], [5.65, 5.38, 45.61], [4.66, 1.24, 45.59], [3.72, 7.82, 45.26], [0.91, 3.68, 45.24], [1.83, 1.97, 44.87], [2.82, 6.09, 44.94], [3.86, 3.59, 43.79], [0.79, 7.72, 43.79], [3.65, 8.24, 43.32], [0.98, 4.13, 43.31], [0.06, 1.66, 42.27], [4.56, 5.81, 42.27], [3.74, 4.06, 41.86], [0.89, 8.2, 41.86], [1.72, 6.45, 41.47], [2.93, 2.3, 41.48], [3.85, 8.04, 40.36], [0.79, 3.89, 40.35], [3.62, 4.58, 39.95], [1.02, 0.43, 39.95], [0.05, 6.27, 38.96], [4.59, 2.13, 38.95], [3.74, 0.4, 38.5], [0.9, 4.54, 38.49], [1.74, 2.81, 38.03], [2.9, 6.96, 38.03], [3.85, 4.52, 37.04], [0.79, 0.37, 37.04], [3.62, 1.06, 36.63], [1.02, 5.2, 36.64], [0.05, 2.74, 35.65], [4.59, 6.89, 35.64], [3.74, 5.17, 35.18], [0.9, 1.02, 35.18], [1.74, 7.58, 34.72], [2.9, 3.44, 34.72], [3.85, 0.99, 33.73], [0.79, 5.13, 33.72], [3.62, 5.82, 33.32], [1.02, 1.67, 33.32], [0.06, 7.37, 32.05], [4.55, 3.27, 32.17], [3.67, 1.53, 31.82], [0.94, 5.6, 31.81], [1.78, 3.86, 31.43], [2.82, 8.07, 31.48], [3.92, 5.54, 30.3], [0.45, 1.46, 30.05], [3.43, 1.92, 29.87], [1.15, 6.03, 29.88], [5.46, 3.89, 28.47], [4.34, 8.29, 27.28], [4.1, 6.85, 28.85], [0.73, 2.19, 28.19], [1.72, 0.42, 27.82], [2.54, 4.44, 27.78], [1.2, 6.63, 26.24], [4.03, 2.86, 25.73]], "relaxed_positions_A": [[1.81, 6.65, 6.63], [4.35, 2.4, 6.59], [2.78, 0.2, 7.59], [3.12, 4.22, 7.31], [0.25, 6.49, 7.76], [5.59, 2.33, 7.86], [5.48, 4.53, 7.72], [0.29, 0.46, 7.82], [4.58, 2.46, 9.35], [1.73, 2.71, 8.7], [1.28, 6.54, 9.4], [4.04, 6.8, 8.97], [5.59, 4.3, 10.65], [0.16, 0.11, 10.6], [2.81, 2.4, 10.46], [2.92, 6.5, 10.45], [2.65, 0.43, 10.42], [3.03, 4.66, 10.53], [1.46, 6.78, 11.9], [4.22, 6.78, 11.9], [4.3, 2.64, 11.99], [1.38, 2.64, 11.99], [2.84, 0.07, 13.37], [2.84, 4.21, 13.37], [5.68, 6.49, 13.37], [5.68, 2.36, 13.37], [0.0, 4.54, 13.37], [5.68, 0.53, 13.37], [4.3, 2.64, 14.75], [1.38, 2.64, 14.75], [1.46, 6.78, 14.83], [4.22, 6.78, 14.83], [5.68, 4.21, 16.21], [5.68, 0.07, 16.21], [2.84, 2.35, 16.21], [2.84, 6.51, 16.21], [2.84, 0.39, 16.21], [2.84, 4.67, 16.21], [1.46, 6.78, 17.59], [4.22, 6.78, 17.59], [4.3, 2.64, 17.67], [1.38, 2.64, 17.67], [2.84, 0.07, 19.05], [2.84, 4.21, 19.05], [5.68, 6.49, 19.05], [5.68, 2.36, 19.05], [0.0, 4.54, 19.05], [5.68, 0.53, 19.05], [4.3, 2.64, 20.43], [1.38, 2.64, 20.43], [1.45, 6.76, 20.54], [4.17, 6.79, 20.43], [5.5, 4.41, 21.72], [5.5, 0.1, 21.83], [2.8, 2.42, 21.93], [2.76, 6.5, 21.96], [2.94, 0.44, 22.01], [2.89, 4.66, 21.86], [1.51, 6.76, 23.34], [4.42, 6.7, 23.03], [4.6, 2.64, 23.1], [1.71, 2.44, 23.71], [2.49, 0.18, 24.69], [2.34, 4.24, 25.63], [5.44, 6.47, 24.77], [5.64, 2.32, 24.53], [0.46, 4.47, 24.7], [5.7, 0.48, 24.56], [1.17, 2.43, 26.28], [3.8, 5.59, 25.39], [3.82, 7.21, 46.94], [0.95, 3.02, 46.91], [5.7, 5.17, 45.37], [4.72, 1.04, 45.36], [3.78, 7.62, 45.03], [0.96, 3.47, 45.01], [1.88, 1.76, 44.64], [2.87, 5.88, 44.71], [3.91, 3.39, 43.55], [0.84, 7.51, 43.55], [3.7, 8.03, 43.09], [1.03, 3.92, 43.08], [0.11, 1.45, 42.04], [4.61, 5.6, 42.03], [3.79, 3.85, 41.62], [0.94, 7.99, 41.63], [1.77, 6.24, 41.23], [2.98, 2.09, 41.25], [3.91, 7.83, 40.12], [0.84, 3.68, 40.12], [3.68, 4.37, 39.71], [1.07, 0.23, 39.72], [0.1, 6.06, 38.73], [4.64, 1.92, 38.72], [3.79, 0.2, 38.26], [0.95, 4.34, 38.26], [1.79, 2.61, 37.8], [2.96, 6.75, 37.8], [3.91, 4.31, 36.81], [0.84, 0.16, 36.8], [3.68, 0.85, 36.4], [1.07, 4.99, 36.4], [0.1, 2.54, 35.41], [4.64, 6.69, 35.4], [3.79, 4.96, 34.95], [0.95, 0.81, 34.94], [1.79, 7.37, 34.48], [2.96, 3.23, 34.48], [3.91, 0.79, 33.49], [0.84, 4.93, 33.49], [3.68, 5.61, 33.08], [1.07, 1.47, 33.09], [0.11, 7.25, 32.06], [4.65, 3.13, 32.04], [3.78, 1.42, 31.63], [1.01, 5.55, 31.63], [1.88, 3.86, 31.13], [2.91, 8.0, 31.19], [4.0, 5.68, 30.09], [0.65, 1.34, 30.08], [3.6, 1.89, 29.73], [1.21, 6.17, 29.78], [5.51, 3.66, 28.47], [4.64, 7.71, 26.61], [4.24, 6.66, 28.41], [0.86, 2.02, 28.18], [1.89, 0.35, 27.79], [2.48, 4.34, 27.67], [1.35, 6.58, 26.09], [4.08, 2.66, 25.7]], "largest_force_eV_per_A": 0.049}, "notes_on_the_results": {"warnings": ["Pb₂ZrTiO₆'s bare levels, and so the dipole, are those of its partly filled plane, and may be far from a real surface's. So may the line-up, where the crystals hardly bond.", "The joined cell has rearranged, moving an atom of O in Pb₂ZrTiO₆ by 1.5 Å and an atom of F in XeF₄ by 2.8 Å, and another search could end elsewhere.", "The crystals have begun to react or mix, and the values include that. These atoms have lost at least half of their shortest bonds to their own crystal, and are bonded to the other: 1 F of XeF₄ (from Xe to Pb), 1 F of XeF₄ (from Xe to Zr) and 1 F of XeF₄ (from Xe to Ti).", "Alone, the slab of Pb₂ZrTiO₆ has rearranged, moving an atom of O by 2.9 Å. Its bare levels are that slab's, and the work is measured against it.", "The method joins the film to the table's slab again only where under 0.5 J/m² of work is left, so this joined cell is the search's own, and may not be the lowest. A lower one would have a higher work, and could have another line-up and dipole.", "The comparison with measurements had each search's own bare slabs and joined cell, so it doesn't test a work that is found this way.", "The comparison with measurements had no search of the whole zone, and took every spin–orbit shift from r²SCAN, so it doesn't test how the edges of Pb₂ZrTiO₆ are found here."]}, "run_times": ["structure search with the learned potential PET-MAD and D3 (130 atoms): 484 s on 16 vCPUs (Intel Xeon).", "r²SCAN+rVV10 potentials and edges of a bulk crystal in our DFT code, 2 runs (10 atoms): 7 to 11 s each on 16 vCPUs (AMD EPYC).", "HSE06 band edges of a bulk crystal in our DFT code, 2 runs (10 atoms): 10 to 39 s each on 16 vCPUs (AMD EPYC, Intel Xeon).", "r²SCAN+rVV10 relaxation of a slab in our DFT code, 4 runs (60 to 130 atoms): 45 to 1,588 s each on 16 vCPUs (AMD EPYC, Intel Xeon).", "r²SCAN+rVV10 single point of a slab in our DFT code, 3 runs (60 to 130 atoms): 51 to 324 s each on 16 vCPUs (Intel Xeon).", "r²SCAN+rVV10 single point of the table's slab in our DFT code (70 atoms): 52 s on 16 vCPUs (AMD EPYC).", "HSE06 band edges of Pb₂ZrTiO₆, at listed points and over the zone, in our DFT code (10 atoms): 21 s on 16 vCPUs (AMD EPYC).", "HSE06 band edges of Pb₂ZrTiO₆ over the zone, without and with spin–orbit coupling, each started from r²SCAN, in our DFT code (10 atoms): 351 s on 16 vCPUs (Intel Xeon).", "HSE06 band edges of XeF₄, at listed points and over the zone, in our DFT code (10 atoms): 31 s on 16 vCPUs (Intel Xeon)."]}